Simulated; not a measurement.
{"series": "Adsorption of InMe3 on F-ended (0001) faces of semiconductors", "what_changes": "the compound", "about": "These values are gathered from the members' own records, and the series may have further members that aren't given here. A pair of members is compared in the methods that have both. The methods disagree on it if two put it in opposite orders, each by more than any stated margin, and it's otherwise too close to tell if one is within that margin. Signs are counted likewise. A percentage is null where the mean size is within the margin. Agreement between methods doesn't show that they're right.", "quantities": [{"quantity": "adsorption energy, in eV", "methods_and_checks": ["Plane-wave PAW DFT, with one adsorbate in a periodic slab's cell. A learned potential proposed the poses, r²SCAN+rVV10 relaxed the best, and the other functionals took its lowest structure, which they relaxed again on metals and left as it was elsewhere, so another form may be lower in them. Each value is for the lowest structure found in which the adsorbate stays whole, counted from the clean slab and the free adsorbate, and is negative for binding. A member that reacted in every start, or in effect in its lowest structure, is missing. Reactions weren't searched for and no barrier was calculated, so a member with no remark on a lower product may be only metastable too. Members can also differ in their cell, as each one's coverage shows, and unlike surfaces in their slab's thickness and in how fully they're ended."], "members": [{"member": "AlN(0001), with three F for every four top Al atoms", "note": "1.0 per nm²; C bonded to the surface's Al at 2.08 Å, with 6 Al–F bonds of the slab opened; the search also met a lower product of a reaction, at -3.45 eV in r²SCAN+rVV10; its class is unchecked against measurements", "r²SCAN+rVV10": -2.78, "rev-vdW-DF2": -2.09, "RPBE-D3": -2.11, "HSE06-D3": -2.84, "ωB97M-V": -2.45}, {"member": "fluorinated wurtzite ZnO(0001), with 5.6 bridging F per nm²", "note": "0.9 per nm²; C bonded to the surface's Zn at 2.11 Å, with 4 Zn–F bonds of the slab opened; the search also met a lower product of a reaction, at -2.17 eV in r²SCAN+rVV10; its class is unchecked against measurements", "r²SCAN+rVV10": -1.6, "rev-vdW-DF2": -1.14, "RPBE-D3": -1.34, "HSE06-D3": -1.42, "ωB97M-V": -1.34}], "agreement": {"margin": 0.05, "all methods": {"on_each_member's_sign": {"agree": 2, "disagree": 0}, "on_each_pair's_order": {"agree": 1, "disagree": 0}}, "rev-vdW-DF2 against r²SCAN+rVV10": {"on_each_member's_sign": {"agree": 2, "disagree": 0}, "on_each_pair's_order": {"agree": 1, "disagree": 0}, "mean_difference": 0.575, "mean_absolute_difference_as_percent_of_the_mean_size": 26.3, "mean_absolute_difference_in_changes_between_members_as_percent_of_their_mean_size": 19.5}, "RPBE-D3 against r²SCAN+rVV10": {"on_each_member's_sign": {"agree": 2, "disagree": 0}, "on_each_pair's_order": {"agree": 1, "disagree": 0}, "mean_difference": 0.465, "mean_absolute_difference_as_percent_of_the_mean_size": 21.2, "mean_absolute_difference_in_changes_between_members_as_percent_of_their_mean_size": 34.7}, "HSE06-D3 against r²SCAN+rVV10": {"on_each_member's_sign": {"agree": 2, "disagree": 0}, "on_each_pair's_order": {"agree": 1, "disagree": 0}, "mean_difference": 0.06, "mean_absolute_difference_as_percent_of_the_mean_size": 5.5, "mean_absolute_difference_in_changes_between_members_as_percent_of_their_mean_size": 20.3}, "ωB97M-V against r²SCAN+rVV10": {"on_each_member's_sign": {"agree": 2, "disagree": 0}, "on_each_pair's_order": {"agree": 1, "disagree": 0}, "mean_difference": 0.295, "mean_absolute_difference_as_percent_of_the_mean_size": 13.5, "mean_absolute_difference_in_changes_between_members_as_percent_of_their_mean_size": 5.9}}}]}